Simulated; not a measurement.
{"property": "local vibrational modes of a defect", "host": "α-quartz SiO₂", "formula": "SiO2", "defect": "C on a site of Si paired with Ga on a site of Si", "symbol": "C_Si–Ga_Si", "charge": "0", "space_group_of_the_host": "P3_221", "series": ["Local modes of C on a site of Si paired with another defect, in α-quartz SiO₂", "Local modes of C_Si–Ga_Si in α-quartz SiO₂, by charge", "Local modes of C_Si–Ga_Si(0) across hosts"], "method": "Every value is calculated by DFT, and not measured, in the plane-wave PAW program VASP 6.6.1, and is in the meta-GGA r²SCAN unless it's under another method's name. The cell has 72 sites, on the lattice of r²SCAN in our DFT code, with one mean-value k-point, a cutoff of 500 eV and the PAW files C_GW_new, Ga_d_GW, O_GW_new and Si. Each run began with a rough one in PBEsol. The form and spin that it starts from were the lowest at this charge in HSE06, in a search of many sites, shapes and spins in our DFT code, on an earlier build, in which this charge is stable for some Fermi levels. That leaves out states whose carrier spreads into the host's bands. Such a search misses a lower form in about 4% of cases. r²SCAN relaxed that start, and moved the light atom (C#1) by ±0.02 Å along three axes. The other force constants began as the perfect supercell's in r²SCAN, with guessed springs for new bonds. Those that a local mode needs were then calculated, by further moves along it, until at least 95% of it lay along calculated moves. That analysis is by our own code. To compare methods, the screened hybrid HSE06 and the GGAs PBEsol and RPBE were each set to relax the defect in that cell, and to move it there along the highest of those modes, up to three (only the highest of a degenerate set), allowing for a small change in their shape. All keep that one lattice. Each method's own would change its values. There is no dispersion term, spin–orbit coupling, temperature or zero-point expansion of the lattice.", "lab_check": "For modes of heavier atoms, r²SCAN passed a check against 45 measured lines in semiconductors, with none in an oxide. It found no mode for one. Its harmonic values of the rest were 2.0% off on average and 9% at worst, and its changes between defects in one host were 8% off, with the right sign in 269 of the 270 that were over 3%. HSE06 was about 2% off, and PBEsol and RPBE 3 to 4% too low. Over both H and heavier atoms, 45 isotope shifts were 4.6% off. Most of the measured lines were read in abstracts, reviews and tables, and no mode in a gap of the host's bands was among them.", "known_error": "In 95 defects in oxides, nitrides and other crystals with wide gaps, a cell of about twice this size changed local modes by 0.5% on average and 2.6% at most, but for one that relaxed otherwise. A 2×2×2 k-mesh changed those of about 120 defects by 0.2% on average and 3% at most. Harder PAW files at 950 eV changed 115 defects' modes by 0.5% on average and 7% at most. Moving every atom changed three defects' by at most 0.2%. A mode near a band's edge can count as local in one cell and not in another, and one can be missed if it's weakly localised, above all in a gap, or if it lies mostly on a displaced neighbour. Under 1,000 cm⁻¹ HSE06's values, which come from its forces, are now and then rough. ", "definitions": "A local mode here lies outside the perfect crystal's phonon bands (over 1% above their top, or in a gap and 2.5% clear of them), and has at least 30% of its kinetic energy on the light atoms and their neighbours. The defect's other atoms may have modes of their own, which are given apart, and only where they were calculated and lie over 2% above the bands. The point group is that of the atoms within about 3 Å of the defect, to 0.05 Å. Modes that it makes degenerate are given as one, at their mean, since the cell's shape and its k-points can split them, and can lower the point group too. Wavenumbers are harmonic unless they're called anharmonic, and are for each element's commonest isotope. Whether a mode shows in infrared absorption or Raman scattering isn't calculated. A light atom's force constants and own wavenumbers are with every other atom held, along its three principal axes, and aren't lines of a spectrum. Its quartiles are those of the wavenumbers among which its kinetic energy along that axis is shared once all atoms move. Inside the host's bands these are rough, since they rest mostly on the perfect crystal's force constants, and are no sharp lines. A small v is a vacancy.", "structure_in_r²SCAN": {"shape": "One Ga lies on a 4-fold site of Si, with 4 O at 1.78 to 1.95 Å. One C lies 0.78 Å from a 4-fold site of Si, with 3 O at 1.24 to 1.31 Å. Those two atoms are 3.10 Å apart.", "point_group": "C1", "atoms_Å": {"C#1": "0.000 0.000 0.000", "O#2": "0.974 -0.050 -0.761", "O#3": "-0.742 -1.057 0.160", "O#4": "-0.321 1.053 0.714", "Ga#5": "1.927 0.507 -2.371", "O#6": "-1.472 0.763 -1.894"}, "largest_force_left_eV/Å": 0.006}, "electrons_in_r²SCAN": {"net_spin_μB": 1, "moments_in_the_atoms'_spheres_μB": {"O#6": 0.75}, "least_gap_within_one_spin_at_the_k_point_eV": 1.31, "energies_of_other_net_spins_above_it_unrelaxed_eV": {"3 μB": 5.99}}, "top_of_the_host's_phonon_bands_in_r²SCAN": "1226 cm⁻¹, from the force constants of a perfect cell of 144 sites. Those lack the long-range field of the longest longitudinal optical waves, which may lie higher, or in a gap. Without that field a gap among the optical bands can also close, and a mode in it then isn't listed.", "local_modes": [{"r²SCAN_wavenumber_cm⁻¹": 1634, "degeneracy": 1, "lies": "33% above the host's phonon bands", "motion": "It mainly stretches O#2–C#1.", "shares_of_its_kinetic_energy": {"C#1": 0.67, "O#2": 0.29}, "moves_for_a_longest_of_1": {"C#1": "-0.77 -0.03 0.63", "O#2": "0.44 -0.01 -0.37", "O#3": "0.08 0.07 -0.04", "O#4": "0.06 -0.04 -0.07"}, "changes_of_bonds_with_those_moves": {"C#1–O#2": 1.57, "C#1–O#3": -0.65, "C#1–O#4": -0.59}, "direction_of_C#1's_move": "51° from the c axis", "isotopes_in_r²SCAN": [{"change": "¹³C in place of ¹²C at C#1", "wavenumber_cm⁻¹": 1592, "shift_cm⁻¹": -42.7}, {"change": "¹⁸O in place of ¹⁶O at O#2", "wavenumber_cm⁻¹": 1609, "shift_cm⁻¹": -25.7}], "by_method_cm⁻¹": {"r²SCAN": 1634, "HSE06": 1688, "PBEsol": 1611, "RPBE": 1587}, "methods'_range_as_%_of_their_mean": 6.2}, {"r²SCAN_wavenumber_cm⁻¹": 1393, "degeneracy": 1, "lies": "14% above the host's phonon bands", "shares_of_its_kinetic_energy": {"C#1": 0.62, "O#3": 0.19, "O#4": 0.09}, "moves_for_a_longest_of_1": {"C#1": "0.21 0.95 0.25", "O#2": "0.06 -0.05 -0.08", "O#3": "-0.27 -0.38 0.08", "O#4": "0.03 -0.29 -0.16"}, "changes_of_bonds_with_those_moves": {"C#1–O#2": 0.13, "C#1–O#3": 1.33, "C#1–O#4": -1.17}, "direction_of_C#1's_move": "76° from the c axis", "isotopes_in_r²SCAN": [{"change": "¹³C in place of ¹²C at C#1", "wavenumber_cm⁻¹": 1360, "shift_cm⁻¹": -33.3}, {"change": "¹⁸O in place of ¹⁶O at O#3", "wavenumber_cm⁻¹": 1380, "shift_cm⁻¹": -13.1}], "by_method_cm⁻¹": {"r²SCAN": 1393, "HSE06": 1441, "PBEsol": 1375, "RPBE": 1332}, "methods'_range_as_%_of_their_mean": 7.9}], "light_atoms_in_r²SCAN": [{"atom": "C#1", "neighbours_Å": {"O#2": 1.237, "O#3": 1.301, "O#4": 1.312}, "principal_axes": [{"axis": "0.78 0.07 -0.62", "force_constant_eV/Å²": 85.0, "own_wavenumber_cm⁻¹": 1388, "quartiles_cm⁻¹": [760, 1630, 1630]}, {"axis": "-0.15 -0.94 -0.30", "force_constant_eV/Å²": 62.0, "own_wavenumber_cm⁻¹": 1185, "quartiles_cm⁻¹": [850, 1390, 1390]}, {"axis": "0.61 -0.33 0.73", "force_constant_eV/Å²": 19.9, "own_wavenumber_cm⁻¹": 672, "quartiles_cm⁻¹": [700, 740, 760]}]}], "bonds_by_method_Å": {"C#1–O#2": {"r²SCAN": 1.237, "HSE06": 1.23, "PBEsol": 1.243, "RPBE": 1.246}}, "host_crystal": {"primitive_cell_Å": ["4.9192 0.0000 0.0000", "-2.4596 4.2602 0.0000", "0.0000 0.0000 5.4160"], "supercell_matrices": {"72 sites": [[-1, -2, -1], [1, 2, -1], [2, 0, -1]]}}, "run_times": ["r²SCAN relaxation, force constants and local modes, in VASP, in the small cell, begun again by direct minimisation as density mixing had failed (72 atoms): 11,478 s on 16 vCPUs (Intel Xeon).", "HSE06 relaxation and displacements, in VASP, in the small cell, begun again by direct minimisation as density mixing had failed (72 atoms): 9,881 s on 32 vCPUs (AMD EPYC).", "PBEsol relaxation and displacements, in VASP, in the small cell (72 atoms): 1,206 s on 16 vCPUs (AMD EPYC).", "RPBE relaxation and displacements, in VASP, in the small cell (72 atoms): 1,556 s on 16 vCPUs (AMD EPYC).", "r²SCAN single point at another spin, in VASP, in the small cell (72 atoms): 169 s on 16 vCPUs (AMD EPYC)."]}